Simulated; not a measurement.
{"film": "amorphous In–Zn oxide (In:Zn = 2:1)", "defect": "one added O", "series": "Added O atoms in amorphous In–Zn oxide (In:Zn = 2:1), from site to site", "method": "Plane-wave PAW DFT in our DFT code, at the one k-point (¼, ¼, ¼) and at the film's own fixed lattice. r²SCAN found the structures, with the middle of a smooth cutoff at 330 eV in the searches and then at 540 eV. HSE06, DD-PBE0 and HISS are single points at those structures, at 510 eV. DD-PBE0 has 1/ε∞ = 0.246 of exact exchange, by the film's calculated ε∞, and HISS is a double range-separated hybrid. An even number of electrons was relaxed without spin, and then tested for a lower magnetic state in r²SCAN, but in the hybrids only at a peroxide's saddles with a narrow gap. \"HSE06, relaxed\" is no single point, but has each structure converged again in HSE06. At each charge DFT relaxed starting structures about the site. Where a first round of those gave a form of the wanted sort, with an even number of electrons, a learned potential proposed more. The lowest form of that sort was taken, which needn't be the lowest in the cell. Where hops were searched, it then settled, step by step, into any lower minimum that it reaches with its charge kept, either over less than 0.2 eV or, if that minimum is no hop away, by a way no higher than its lowest hop. The film wasn't annealed about it. At −2 the added O is an oxide ion like the rest, and is taken to be the one that is left over when all O are matched to the perfect film's sites by the least movement. At 0 two O are bonded, as a peroxide. The first starts lay within about 3.5 Å of the chosen O, and were followed wherever they relaxed to. The charge −1, which has one hole within 4.2 Å of the added O, was searched from their forms. A single hole counts as trapped if two atoms have at least 0.45 of its spin in r²SCAN, by Hirshfeld's moments. r²SCAN tends to spread a hole, and to distort the film too little about it. It may find none where a hybrid would, and the hybrids' single points may bind one too weakly. That, or a missed form, would make the correlation energy U too low. So a hole was also relaxed in HSE06 directly, with the metals pushed back from one O near the defect, and the spin set there. It began from r²SCAN's lowest minimum, or from the form with no hole, and r²SCAN's starts may include its result. In \"HSE06, relaxed\", levels and comparisons between sites take the lower of the two forms, unless that hole went over 4.2 Å away. Where it's over 0.1 eV the lower, those comparisons leave out the other methods' values that involve this charge, as a film's means always do. They leave out those values in every method where HSE06's hole didn't stay at the defect, and r²SCAN's lies over 0.2 eV above one that spread or went elsewhere. A hop moves the defect by over 1.5 Å, or changes which anions are bonded to each other. It keeps its charge all the way, and in r²SCAN has a barrier back of at least 0.15 eV. Ways on which the charge leaves for a band weren't aimed at, and don't count. An oxide ion often moves by pushing on the next, so any O within 3 Å of it may make that move. But where the spare's own place moves no more than 1.5 Å, it's called a rearrangement, and isn't ranked among the ion's hops. A peroxide's paths were searched without spin, so a lower one on which its two holes part would be missed. A hop's barrier is r²SCAN's highest saddle over the start, with no zero-point energy or correction for images. Where it has several, those within 0.1 eV of that one were tested too, and some lower ones, as where its prefactor is large. So was every saddle at which a peroxide's bond is over 1.6 Å long, or shared with a third O, as the hybrids raise those. Its rate adds the waiting time over any of them that lengthens the wait by a quarter or more in some method. An untested one may still be the slowest. A rate is along that one way, and counts no time in any minimum but the start. A hop's end may fall further. A single hop may be undone, so these aren't the activation energies of diffusion. Climbing-image nudged elastic bands (NEBs) ran towards the likeliest neighbouring minima. A saddle was sought at each hump, and any that converged was relaxed down both sides, until saddles, or NEBs with no hump, joined the two ends, or a few rounds had run. The lowest hops found are given, with each sort of end in turn. Rates are from harmonic transition-state theory with quantum modes and no thermal expansion, times Skodje and Truhlar's tunnelling factor for a parabolic barrier. A prefactor is one saddle's rate divided by exp(−barrier/kT), so it includes the zero-point energy, which the barrier leaves out. Every method's rate has r²SCAN's prefactor, in which any other mode within 15 cm⁻¹ of zero counts as 15. The modes are the whole cell's, at the lower cutoff. Structures and charges are r²SCAN's. A way that was still unjoined after a few rounds of NEBs was dropped, unless those put it under every joined hop, in which case more were run. In, Ga and Zn count as bonded to O, F or N within 2.65, 2.35 and 2.5 Å, and to Cl within 0.35 more. Two anions are bonded within 2.1 Å, or 2.3 with Cl. A metal's count of O leaves out an added O₂. Its bond to O is broken or made if it passes that length by 0.15 Å on both sides.", "film's_making": "The film is modelled by 8 cubic, periodic and stoichiometric cells of 168 atoms, with no surface and no hydrogen of their own. A learned potential cooled each from a melt, at 30 K/ps from 1,900 to 700 K, at no pressure. Most compositions were cooled more slowly, but those like this one then tend to crystallise. r²SCAN relaxed the cells to zero pressure, though a cube keeps a shear stress of about 1 GPa, and aged them: it put a vacancy (neutral, and +2) or a proton at each O, or a hydride beside each metal atom, relaxed, undid that and relaxed again, and kept any form that was over 0.04 eV lower with no O–O or metal–metal bond. A wider search can still find lower ones. A sputtered or ALD film isn't made so, and its structure may differ.", "known_errors": "At 14 sites of seven such defects in two compositions, r²SCAN's search was repeated with about twice the starts and paths. Two, of F and Cl in an O's place, found lower starts and hadn't ended. Of the others' 14 lowest barriers, eight stayed within 0.05 eV, and six fell, by 3 to 23%, so a lower hop is often missed. Converged again in cells four times as large, in r²SCAN at the lower cutoff, 13 barriers moved by 0.06 eV (root mean square; 4% of their mean), and one of them by about 20%. Another, which moves 26 atoms, didn't converge there. At the same structures, 94 r²SCAN barriers, none of them O₂'s, differed in VASP by 0.05 eV (root mean square; 4% of their mean), and the oxide ion's by 9%. Against the RPA at the same structures, 131 barriers of F, Cl, N₂ and the oxide ion differed by 8% in r²SCAN, 4% in HSE06, 5% in DD-PBE0 and 14% in HISS (root mean squares, over their mean of 1.3 eV). But 31 of a peroxide were on average 5% under the RPA's in r²SCAN, and 28% over it in HSE06, 33% in DD-PBE0 and 55% in HISS. These defects' prefactors weren't tested, and nor was the harmonic approximation.", "lab_check": "We know of no measured barrier or rate that is surely this defect's, so these values are unchecked.", "cell": {"atoms": "In48 Zn24 O96", "side_Å": 13.02, "film's_density_g/cm³": 6.48}, "site": "cell 4, site 82, an O that was chosen at random, apart from its cell's others, though its defect then led to a lower form of the cell", "charges": [{"charge": "−2", "start": {"it_is": "an oxide ion", "its_anions": [{"atom": "O", "its_metals_(and_how_many_O_each_has)": "Zn at 1.95 Å (4 O), Zn at 2.07 Å (4 O), In at 2.18 Å (6 O), In at 2.19 Å (5 O)", "Bader_charge_e": -1.3}]}, "other_charges'_lowest_forms,_with_electrons_at_the_conduction_edge": {"0": {"away_Å": 5.0, "over_this_start,_with_that_move_but_no_barrier_eV": {"r²SCAN": 1.08, "HSE06": 1.31, "DD-PBE0": 1.89, "HISS": 2.13, "HSE06, relaxed": 1.4}}, "−1": {"away_Å": 0.4, "over_this_start,_with_that_move_but_no_barrier_eV": {"r²SCAN": 0.62, "HSE06": 1.02, "DD-PBE0": 1.3, "HISS": 1.59, "HSE06, relaxed": 1.04}}}, "search": "43 relaxations at neighbouring places, 18 NEBs and 20 saddles, some of which may be the same", "hops": [{"hop": "the spare oxide ion moves on", "the_spare's_place_moves,_whichever_O_takes_it,_by_Å": 5.17, "saddles_on_the_way": 3, "film's_change": {"furthest_move": "O by 2.97 Å", "move_over_0.5_Å": "6 O, 2 In and 2 Zn", "bonds_broken": "5 In–O and 4 Zn–O", "bonds_made": "8 In–O and 4 Zn–O"}, "saddle": {"its_unstable_mode_moves_most": "O", "moving_O's_metals": "Zn at 2.07 Å (4 O), Zn at 2.08 Å (5 O), In at 2.13 Å (6 O), In at 2.49 Å (7 O)", "atoms_within_3.5_Å_of_the_moving_O_xyz": "O 0.00 0.00 0.00; Zn 1.98 0.59 0.12; Zn -1.87 0.90 -0.22; In 0.33 -2.09 0.28; In -0.50 0.74 2.33; O -0.85 2.37 0.83; O -0.96 -1.58 1.96; O 2.47 -1.28 0.48; Zn 0.93 0.40 -2.65; O 1.70 1.73 -1.49; Zn 0.32 2.90 -0.66; O -3.11 -0.64 -0.53; O -1.53 -3.03 -0.53; O 1.45 -0.16 3.14; O -2.68 0.64 2.12", "imaginary_wavenumber_cm⁻¹": 82}, "end": {"it_is": "an oxide ion", "its_anions": [{"atom": "O", "its_metals_(and_how_many_O_each_has)": "In at 2.17 Å (6 O), In at 2.20 Å (6 O), In at 2.24 Å (5 O)", "Bader_charge_e": -1.31}]}, "end_over_the_start_eV": {"r²SCAN": 0.57, "HSE06": 0.68, "DD-PBE0": 0.67, "HISS": 0.76, "HSE06, relaxed": 0.69}, "barrier_eV": {"r²SCAN": 1.1, "HSE06": 1.26, "DD-PBE0": 1.26, "HISS": 1.49, "HSE06, relaxed": 1.26}, "barrier's_range_across_methods": {"eV": 0.39, "percent_of_their_mean": 31}, "zero-point_change_eV": -0.1, "rates": {"100 °C": {"prefactor_THz": 9500.0, "log10_of_the_rate_per_second": {"r²SCAN": 1.2, "HSE06": -1.1, "DD-PBE0": -1.0, "HISS": -4.1, "HSE06, relaxed": -1.0}, "range_in_decades": 5.3}, "250 °C": {"prefactor_THz": 7200.0, "log10_of_the_rate_per_second": {"r²SCAN": 5.3, "HSE06": 3.7, "DD-PBE0": 3.7, "HISS": 1.5, "HSE06, relaxed": 3.7}, "range_in_decades": 3.8}, "400 °C": {"prefactor_THz": 6400.0, "log10_of_the_rate_per_second": {"r²SCAN": 7.6, "HSE06": 6.3, "DD-PBE0": 6.4, "HISS": 4.7, "HSE06, relaxed": 6.4}, "range_in_decades": 2.9}}, "notes": ["Its prefactor is unusually large, as the modes are much softer at the saddle. The harmonic rate may be too high, or another of its saddles may limit it."]}, {"hop": "the spare oxide ion moves on", "the_spare's_place_moves,_whichever_O_takes_it,_by_Å": 4.26, "saddles_on_the_way": 4, "film's_change": {"furthest_move": "O by 2.28 Å", "move_over_0.5_Å": "6 O, 1 In and 2 Zn", "bonds_broken": "4 In–O and 1 Zn–O", "bonds_made": "6 In–O and 1 Zn–O"}, "saddle": {"its_unstable_mode_moves_most": "O", "moving_O's_metals": "Zn at 1.93 Å (4 O), In at 2.15 Å (6 O), In at 2.17 Å (5 O)", "atoms_within_3.5_Å_of_the_moving_O_xyz": "O 0.00 0.00 0.00; Zn 0.05 1.85 0.55; In -0.74 -1.54 -1.30; In -0.78 -0.56 1.94; O 0.51 -2.54 0.16; In 2.18 -1.31 0.76; O -1.75 1.35 1.60; O 1.21 -0.52 2.53; O 2.04 2.03 0.96; O -1.42 -0.16 -2.86; In -3.17 0.46 0.35; O -2.98 -1.28 -0.81", "imaginary_wavenumber_cm⁻¹": 54}, "end": {"it_is": "an oxide ion", "its_anions": [{"atom": "O", "its_metals_(and_how_many_O_each_has)": "In at 2.10 Å (5 O), Zn at 2.12 Å (5 O), In at 2.14 Å (6 O), In at 2.22 Å (5 O)", "Bader_charge_e": -1.29}]}, "end_over_the_start_eV": {"r²SCAN": 1.22, "HSE06": 1.33, "DD-PBE0": 1.33, "HISS": 1.48, "HSE06, relaxed": 1.34}, "barrier_eV": {"r²SCAN": 1.4, "HSE06": 1.55, "DD-PBE0": 1.54, "HISS": 1.75, "HSE06, relaxed": 1.55}, "barrier's_range_across_methods": {"eV": 0.35, "percent_of_their_mean": 23}, "zero-point_change_eV": -0.05, "rates": {"100 °C": {"prefactor_THz": 48.0, "log10_of_the_rate_per_second": {"r²SCAN": -5.2, "HSE06": -7.2, "DD-PBE0": -7.1, "HISS": -10.0, "HSE06, relaxed": -7.2}, "range_in_decades": 4.7}, "250 °C": {"prefactor_THz": 43.0, "log10_of_the_rate_per_second": {"r²SCAN": 0.1, "HSE06": -1.3, "DD-PBE0": -1.2, "HISS": -3.2, "HSE06, relaxed": -1.3}, "range_in_decades": 3.4}, "400 °C": {"prefactor_THz": 41.0, "log10_of_the_rate_per_second": {"r²SCAN": 3.1, "HSE06": 2.0, "DD-PBE0": 2.1, "HISS": 0.5, "HSE06, relaxed": 2.0}, "range_in_decades": 2.6}}}], "barriers_of_the_other_hops_that_were_found,_in_r²SCAN_at_the_lower_cutoff_eV": [1.45, 1.46, 2.25], "notes": ["While its hops were searched, it settled 0.07 eV under the first search's lowest form, in r²SCAN, and they start from there.", "In r²SCAN, HSE06 and relaxed HSE06, another charge's lowest form lies under the top of every hop that was found, so it may sooner change its charge. Doing so in place may take more."]}, {"charge": "0", "start": {"it_is": "a peroxide ion", "bonds": ["O–O at 1.464 Å"], "its_anions": [{"atom": "O", "its_metals_(and_how_many_O_each_has)": "In at 2.26 Å (6 O), In at 2.31 Å (6 O), In at 2.34 Å (6 O)", "Bader_charge_e": -0.73}, {"atom": "O", "its_metals_(and_how_many_O_each_has)": "In at 2.22 Å (6 O), In at 2.33 Å (6 O), Zn at 2.47 Å (6 O)", "Bader_charge_e": -0.69}]}, "other_charges'_lowest_forms,_with_electrons_at_the_conduction_edge": {"−1": {"away_Å": 5.2, "over_this_start,_with_that_move_but_no_barrier_eV": {"r²SCAN": -0.45, "HSE06": -0.3, "DD-PBE0": -0.59, "HISS": -0.54, "HSE06, relaxed": -0.36}}, "−2": {"away_Å": 5.0, "over_this_start,_with_that_move_but_no_barrier_eV": {"r²SCAN": -1.08, "HSE06": -1.31, "DD-PBE0": -1.89, "HISS": -2.13, "HSE06, relaxed": -1.4}}}, "search": "36 relaxations at neighbouring places, 15 NEBs and 20 saddles, some of which may be the same", "hops": [{"hop": "the O–O bond passes to another pair of O", "saddles_on_the_way": 2, "film's_change": {"furthest_move": "O by 2.02 Å", "move_over_0.5_Å": "5 O and 1 Zn", "bonds_broken": "4 In–O and 5 Zn–O", "bonds_made": "4 In–O and 3 Zn–O"}, "saddle": {"its_unstable_mode_moves_most": "O", "bonds": ["O–O at 1.862 Å", "O–O at 1.954 Å"], "its_anions": [{"atom": "O", "its_metals_(and_how_many_O_each_has)": "Zn at 2.04 Å (4 O), In at 2.10 Å (6 O), In at 2.15 Å (6 O), Zn at 2.47 Å (5 O)", "Bader_charge_e": -1.0}, {"atom": "O", "its_metals_(and_how_many_O_each_has)": "Zn at 2.09 Å (5 O), In at 2.21 Å (5 O)", "Bader_charge_e": -0.69}, {"atom": "O", "its_metals_(and_how_many_O_each_has)": "In at 2.21 Å (6 O), In at 2.24 Å (6 O), In at 2.26 Å (6 O)", "Bader_charge_e": -1.06}], "moving_O's_metals": "Zn at 2.09 Å (5 O), In at 2.21 Å (5 O)", "atoms_within_3.5_Å_of_the_moving_O_xyz": "O 0.00 0.00 0.00; O 1.07 1.36 -0.68; O -1.38 -1.34 0.35; Zn 1.92 -0.79 0.20; In -0.05 0.55 2.14; Zn -0.65 2.42 -0.48; In -2.57 -0.06 -1.07; O 0.73 -1.45 2.35; In 1.11 0.55 -2.61; O 0.03 2.62 1.41; O -1.08 0.81 -2.76; In -0.06 -2.99 1.10; O -2.60 1.97 -0.33; O -2.09 0.52 2.49; O 1.90 -2.75 -0.03; O 3.13 0.40 1.16; O 0.69 -1.62 -2.88; O 2.96 -0.59 -1.65", "imaginary_wavenumber_cm⁻¹": 295}, "end": {"it_is": "a peroxide ion", "bonds": ["O–O at 1.489 Å"], "its_anions": [{"atom": "O", "its_metals_(and_how_many_O_each_has)": "Zn at 2.01 Å (5 O), In at 2.20 Å (5 O)", "Bader_charge_e": -0.69}, {"atom": "O", "its_metals_(and_how_many_O_each_has)": "Zn at 2.11 Å (4 O), In at 2.14 Å (6 O), In at 2.20 Å (5 O)", "Bader_charge_e": -0.73}]}, "end_over_the_start_eV": {"r²SCAN": 0.81, "HSE06": 0.85, "DD-PBE0": 0.85, "HISS": 0.91, "HSE06, relaxed": 0.83}, "barrier_eV": {"r²SCAN": 1.27, "HSE06": 1.71, "DD-PBE0": 1.72, "HISS": 2.14, "HSE06, relaxed": 1.69}, "barrier's_range_across_methods": {"eV": 0.87, "percent_of_their_mean": 51}, "zero-point_change_eV": -0.08, "rates": {"100 °C": {"prefactor_THz": 380.0, "log10_of_the_rate_per_second": {"r²SCAN": -2.6, "HSE06": -8.5, "DD-PBE0": -8.6, "HISS": -14.4, "HSE06, relaxed": -8.2}, "range_in_decades": 11.7}, "250 °C": {"prefactor_THz": 280.0, "log10_of_the_rate_per_second": {"r²SCAN": 2.2, "HSE06": -2.0, "DD-PBE0": -2.1, "HISS": -6.2, "HSE06, relaxed": -1.8}, "range_in_decades": 8.4}, "400 °C": {"prefactor_THz": 250.0, "log10_of_the_rate_per_second": {"r²SCAN": 4.9, "HSE06": 1.6, "DD-PBE0": 1.6, "HISS": -1.7, "HSE06, relaxed": 1.7}, "range_in_decades": 6.5}}}], "barriers_of_the_other_hops_that_were_found,_in_r²SCAN_at_the_lower_cutoff_eV": [1.54, 1.64, 1.65, 1.74, 1.74, 1.93, 2.66], "notes": ["In r²SCAN, HSE06, DD-PBE0, HISS and relaxed HSE06, another charge's lowest form lies under the top of every hop that was found, so it may sooner change its charge in a film that has free electrons. Doing so in place may take more."]}], "note_on_the_runs": "A run of rough relaxations has up to four, with the time of all and the steps of the longest.", "run_times": ["rough r²SCAN relaxations of a search, in our DFT code, 21 runs (169 atoms): 301 to 1,823 s each on 4 vCPUs (AMD EPYC, AMD EPYC 9755, Intel Xeon).", "rough r²SCAN bands, with their saddles and descents, in our DFT code, 33 runs (169 atoms): 392 to 8,850 s each on 4 vCPUs (AMD EPYC, AMD EPYC 9755, Intel Xeon).", "r²SCAN saddle search and single point, in our DFT code, 3 runs (169 atoms): 544 to 572 s each on 8 vCPUs (Intel Xeon).", "single points in HSE06, DD-PBE0, HISS, with the search for lower states, in our DFT code, 6 runs (169 atoms): 37 to 42 s each on one H100.", "HSE06 saddle search and single point, in our DFT code, 3 runs (169 atoms): 30 to 35 s each on one H100.", "r²SCAN relaxation and single point, in our DFT code, 3 runs (169 atoms): 305 to 459 s each on 8 vCPUs (AMD EPYC 9755, Intel Xeon).", "HSE06 relaxation and single point, in our DFT code, 2 runs (169 atoms): 664 to 716 s each on 16 vCPUs (AMD EPYC 9755, Intel Xeon 6975P-C).", "the whole cell's rough r²SCAN force constants, by finite differences, in our DFT code, 7 runs (169 atoms): 182 to 282 s each on one H100.", "HSE06 relaxation and single point, in our DFT code (169 atoms): 21 s on one H100.", "single points in r²SCAN, HSE06, DD-PBE0, HISS, with the search for lower states, in our DFT code, 4 runs (169 atoms): 38 to 41 s each on one H100."]}